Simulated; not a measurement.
{"formula": "CuCoSe4", "space_group": "P2/m", "property": "magnetic ground state among collinear orders", "method": {"name": "r²SCAN", "program": "dft", "known_error": "On metals of V to Ni other than oxides and halides in our tests, it told rightly whether a magnet has a net moment or is an antiferromagnet in 82 of 96, made strong magnets' net moments 14% too large on average, and gave moments to 13 of 22 that have no magnetic order. Its competing phases and elements may have used any of our builds. Put on one zero, their energies agreed within 0.13 meV per atom in nine of ten, but about one magnetic run in fifty ended in another state."}, "notes": ["r²SCAN puts Cu's and Ag's filled d levels too high, so such a compound's gap is typically 0.6 to 1.1 eV too narrow, and can close."], "structure": {"cell": {"a": 4.883, "b": 3.558, "c": 6.715, "beta": 92.64}, "sites": [["Cu", "1a", 0, 0, 0], ["Co", "1f", 0, 0.5, 0.5], ["Se", "2m", 0.2878, 0, 0.3927], ["Se", "2n", 0.2021, 0.5, 0.8277]], "relaxed_in": "r²SCAN", "starting_structure": "a guess, made by putting other elements into a known structure and scaling its cell"}, "values": {"magnetic_order": "none", "kind_of_order_is_decided_in_this_method": true, "net_moment_μB_per_formula_unit": 0.0}, "ground_state": {"method": "r²SCAN", "program": "dft", "energy_above_hull_meV_per_atom": 13}, "notes_on_the_results": {"notes": ["No lower state came from starting with parallel or opposed spins."]}}